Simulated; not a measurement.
{"series": "Adsorption of SiH2I2 on NHx-ended nitrides", "what_changes": "the nitride", "about": "These values are gathered from the members' own records, and the series may have further members that aren't given here. A pair of members is compared in the methods that have both. The methods disagree on it if two put it in opposite orders, each by more than any stated margin, and it's otherwise too close to tell if one is within that margin. Signs are counted likewise. A percentage is null where the mean size is within the margin. Agreement between methods doesn't show that they're right.", "quantities": [{"quantity": "adsorption energy, in eV", "methods_and_checks": ["Plane-wave PAW DFT, with one adsorbate in a periodic slab's cell. A learned potential proposed the poses, r²SCAN+rVV10 relaxed the best, and the other functionals took its lowest structure, which they relaxed again on metals and left as it was elsewhere, so another form may be lower in them. Each value is for the lowest structure found in which the adsorbate stays whole, counted from the clean slab and the free adsorbate, and is negative for binding. A member that reacted in every start, or in effect in its lowest structure, is missing. Reactions weren't searched for and no barrier was calculated, so a member with no remark on a lower product may be only metastable too. Members can also differ in their cell, as each one's coverage shows, and unlike surfaces in their slab's thickness and in how fully they're ended."], "members": [{"member": "AlN(0001), with NH₂ on three in four of the top Al atoms and NH₃ on the rest", "note": "1.0 per nm²; no bond to the surface; its class is unchecked against measurements", "r²SCAN+rVV10": -0.43, "rev-vdW-DF2": -0.38, "RPBE-D3": -0.43, "HSE06-D3": -0.58, "ωB97M-V": -0.5}, {"member": "β-Si₃N₄(0001) with 6.0 NH₂ and 6.0 NH per nm²", "note": "0.7 per nm²; Si bonded to the surface's N at 1.97 Å, hydrogen-bonded; its class is unchecked against measurements", "r²SCAN+rVV10": -0.68, "rev-vdW-DF2": -0.55, "RPBE-D3": -0.65, "HSE06-D3": -0.89, "ωB97M-V": -0.71}, {"member": "TiN(111), with a full layer of NH in the places of the next N", "note": "1.1 per nm²; no bond to the surface; the search also met a lower product of a reaction, at -0.99 eV in r²SCAN+rVV10; its class is unchecked against measurements", "r²SCAN+rVV10": -0.47, "rev-vdW-DF2": -0.43, "vdW-DF2": -0.46}, {"member": "GaN(0001), with NH₂ on three in four of the top Ga atoms and NH₃ on the rest", "note": "1.0 per nm²; no bond to the surface; its class is unchecked against measurements", "r²SCAN+rVV10": -0.46, "rev-vdW-DF2": -0.4, "RPBE-D3": -0.44, "HSE06-D3": -0.6, "ωB97M-V": -0.52}, {"member": "θ-TaN(0001), with a full layer of NH in the places of the next N", "note": "1.1 per nm²; no bond to the surface; the search also met a lower product of a reaction, at -0.72 eV in r²SCAN+rVV10; its class is unchecked against measurements", "r²SCAN+rVV10": -0.49, "rev-vdW-DF2": -0.44, "vdW-DF2": -0.46}], "agreement": {"margin": 0.05, "all methods": {"on_each_member's_sign": {"agree": 5, "disagree": 0}, "on_each_pair's_order": {"agree": 5, "disagree": 0, "too_close_to_tell": 5}}, "rev-vdW-DF2 against r²SCAN+rVV10": {"on_each_member's_sign": {"agree": 5, "disagree": 0}, "on_each_pair's_order": {"agree": 5, "disagree": 0, "too_close_to_tell": 5}, "mean_difference": 0.066, "mean_absolute_difference_as_percent_of_the_mean_size": 13.0, "mean_absolute_difference_in_changes_between_members_as_percent_of_their_mean_size": 35.8}, "RPBE-D3 against r²SCAN+rVV10": {"on_each_member's_sign": {"agree": 3, "disagree": 0}, "on_each_pair's_order": {"agree": 2, "disagree": 0, "too_close_to_tell": 1}, "mean_difference": 0.0167, "mean_absolute_difference_as_percent_of_the_mean_size": 3.2, "mean_absolute_difference_in_changes_between_members_as_percent_of_their_mean_size": 12.0}, "HSE06-D3 against r²SCAN+rVV10": {"on_each_member's_sign": {"agree": 3, "disagree": 0}, "on_each_pair's_order": {"agree": 2, "disagree": 0, "too_close_to_tell": 1}, "mean_difference": -0.167, "mean_absolute_difference_as_percent_of_the_mean_size": 31.8, "mean_absolute_difference_in_changes_between_members_as_percent_of_their_mean_size": 28.0}, "ωB97M-V against r²SCAN+rVV10": {"on_each_member's_sign": {"agree": 3, "disagree": 0}, "on_each_pair's_order": {"agree": 2, "disagree": 0, "too_close_to_tell": 1}, "mean_difference": -0.0533, "mean_absolute_difference_as_percent_of_the_mean_size": 10.2, "mean_absolute_difference_in_changes_between_members_as_percent_of_their_mean_size": 16.0}, "vdW-DF2 against r²SCAN+rVV10": {"on_each_member's_sign": {"agree": 2, "disagree": 0}, "on_each_pair's_order": {"agree": 0, "disagree": 0, "too_close_to_tell": 1}, "mean_difference": 0.02, "mean_absolute_difference_as_percent_of_the_mean_size": 4.2, "mean_absolute_difference_in_changes_between_members_as_percent_of_their_mean_size": null}}}]}